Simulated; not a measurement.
{"property": "nucleation of a metal on a surface: a small cluster, flat against heaped", "metal": "Pd", "atoms": 5, "substrate": "α-cristobalite SiO₂(101) with 4.9 single silanols per nm²", "series": ["Pd clusters on α-cristobalite SiO₂(101) with 4.9 single silanols per nm², by the number of atoms", "Clusters of 5 atoms on α-cristobalite SiO₂(101) with 4.9 single silanols per nm², by the metal", "Clusters of 5 Pd atoms, by the substrate"], "slab": "The slab was cut from the bulk crystal, with two sheets of tetrahedra. Its lowest layers are held at the bulk's places, and their cut bonds are capped with H. Its top was annealed with the learned potential PET-MAD-S 1.6, and r²SCAN+rVV10 then chose among several forms. Its cell has 112 atoms.", "method": "Plane-wave PAW DFT, with a dipole correction, a 2×2 k-mesh and 0.03 eV of Gaussian smearing, from which the energies are extrapolated to none. r²SCAN+rVV10 (cutoff 570 eV) chose the structures. PBEsol (510 eV) and rev-vdW-DF2 (510 eV) relaxed those again wherever they give a value, with no wider search. All are on r²SCAN+rVV10's lattice. In the DFT code each final energy had a search for lower electronic states with collinear spins, which doesn't try every magnetic order. There is no spin–orbit, zero-point or thermal term, and no vibrations were calculated. The free atom is in each method's lowest state, which needn't be the real atom's.", "search": "The learned potentials PET-MAD-S v1.6.0 and PET-OMat-S v1.0.0 (with D3) and a third one relaxed 586 random, grown and altered starts, and any that split or came within 4.3 Å of its periodic image was dropped. r²SCAN+rVV10 at 450 eV on a 1×1 k-mesh shifted off Γ began to relax 21 of their low structures, and went on with 7, of which 3 had the full settings. A potential also chose some of the relaxations' steps, but every structure here ends on DFT's own forces (at most 0.06 eV/Å, or 0.08 in the other relaxed methods).", "definitions": "A cluster is heaped if an atom sits on top of others, or stands over 1.2 Å above one and clearly further from the slab, so an upright one counts. Any other is called flat, and can be tilted, puckered or even three-dimensional. Either may be a saddle. One under which a bond of the slab has parted counts apart, as reacted. Reactions, alloying and defects weren't searched for. But for their difference, the energies are of the lower of flat and heaped, and a positive binding is a gain.", "known_errors": "This method missed our own marks against measurements. In r²SCAN+rVV10, dimers' binding on metals had a median error of 47% (0.09 eV; always guessing the measured median gives 34%), too strong in 6 of 14, with the right sign in 10 of 11 changes over 0.1 eV. Lone atoms' binding, nearly all on metals, had a median error of 26% (0.53 eV; always guessing the measured median gives 15%), too strong in 21 of 26, with the right sign in 48 of 62 changes over 0.1 eV. Whether the flat cluster of six is the lower gave the observed wetting in 50 of 59 pairs, and wrongly said 'wets' in 9 and 'does not wet' in 0, while guessing that metals alone are wetted gets 50. No nitride, silica or passivated face was among these. A search of twice the effort from another seed, on 25 random pairs of this sort, ended over 0.1 eV lower for 8 of 129 structures and as much higher for 1 (by at most 1.2 eV, or 11% of that one's binding against free atoms). It found 6 forms that the first hadn't, and missed 3. With a denser mesh (and a metal one layer thicker) or a wider sheet, the binding per atom of 12 clusters of four against free atoms moved by at most 0.09 eV (2%). Heaped less flat moved by at most 0.11 eV (10% of its mean size), but for one case whose new search missed the lowest heap, by 2.0 eV.", "doubts": ["Bulk Pd is magnetic in r²SCAN+rVV10, which the real metal isn't.", "Some of these results are doubtful; see the notes after them."], "note": "Its flat form's atoms differ in height by 1.8 Å, so that form isn't a level layer.", "energies_eV": {"heaped less flat, for the whole cluster (positive if flat is lower)": {"r²SCAN+rVV10": -0.47}, "binding per atom, against lone adatoms": {"r²SCAN+rVV10": 0.94, "PBEsol": 0.78, "rev-vdW-DF2": 0.96}, "binding of the last atom, against a lone adatom": {"r²SCAN+rVV10": 1.27, "PBEsol": 1.23, "rev-vdW-DF2": 1.4}, "energy per atom over the bulk metal": {"r²SCAN+rVV10": 2.04, "PBEsol": 2.07, "rev-vdW-DF2": 1.91}, "binding per atom, against free atoms": {"r²SCAN+rVV10": 2.4, "PBEsol": 2.38, "rev-vdW-DF2": 2.11}, "binding against two clusters, of 3 and 2 atoms": {"r²SCAN+rVV10": 2.63, "PBEsol": 2.37, "rev-vdW-DF2": 2.51}}, "agreement_on_the_sign": {"binding per atom, against lone adatoms": "all 3 methods agree"}, "changes_of_form": ["In PBEsol the flat cluster became heaped.", "In rev-vdW-DF2 the flat cluster became heaped."], "structures_in_r²SCAN+rVV10": {"surface_cell_ang": [[12.86, 0.0], [-2.05, 12.69]], "flat": {"shape": "three-dimensional", "raised_atoms": 0, "distances_between_neighbours_ang": [2.52, 2.53, 2.53, 2.54, 2.56, 2.61, 2.61], "each_atom's_nearest_in_the_slab_ang": ["H 2.38", "O 2.22, H 2.23, H 2.38", "O 2.33", "H 2.26, O 2.52", "H 2.43, O 2.76, O 2.96, O 3.04"], "heights_over_the_clean_slab's_highest_atom_but_H_ang": [2.2, 1.02, 1.51, 0.93, 0.43], "largest_move_of_a_slab_atom_but_H_ang": 0.51, "bader_charge_e": 0.11, "atoms'_Hirshfeld_moments_muB": [0.5, 0.3, 0.5, 0.3, 0.4], "moment_of_the_cell_muB": 2.0, "highest_filled_and_lowest_empty_level_on_the_mesh_from_the_vacuum_eV": [-4.37, -3.72], "binding_within_the_cluster_lifted_off_and_frozen_eV": 9.27, "binding_of_that_frozen_cluster_to_the_slab_eV": 2.27, "distance_to_its_periodic_image_ang": 9.0, "atoms_from_its_middle_ang": ["Pd -0.18 0.67 0.98", "Pd 1.99 1.50 -0.20", "Pd -1.10 -1.67 0.29", "Pd 1.28 -0.94 -0.29", "Pd -1.98 0.44 -0.79"], "nearest_slab_atoms_ang": ["O 3.51 2.92 -0.99", "H 3.21 -0.12 -1.13", "O -1.84 -3.45 -1.02", "H -0.19 2.08 -0.94", "O 3.54 -1.02 -1.39", "H 4.30 2.96 -0.44", "O -4.02 1.14 -2.50", "O -0.25 2.63 -1.77", "H -2.59 -4.01 -0.79", "O -0.38 -2.07 -2.63", "O -1.69 1.35 -3.68", "O 0.64 0.39 -3.14", "Si -1.72 -2.95 -2.58", "Si -0.21 1.76 -3.15", "Si 0.56 -1.16 -3.57"]}, "heaped": {"shape": "three-dimensional", "raised_atoms": 2, "distances_between_neighbours_ang": [2.53, 2.55, 2.56, 2.59, 2.59, 2.62, 2.64, 2.67, 2.72], "each_atom's_nearest_in_the_slab_ang": ["H 2.82", "O 2.36, H 2.51, H 2.61", "H 2.31", "H 2.64", "O 2.24"], "heights_over_the_clean_slab's_highest_atom_but_H_ang": [2.12, 0.28, 2.11, 2.84, 1.43], "largest_move_of_a_slab_atom_but_H_ang": 0.38, "bader_charge_e": 0.09, "atoms'_Hirshfeld_moments_muB": [0.6, 0.4, 0.3, 0.3, 0.4], "moment_of_the_cell_muB": 2.0, "highest_filled_and_lowest_empty_level_on_the_mesh_from_the_vacuum_eV": [-4.27, -3.91], "binding_within_the_cluster_lifted_off_and_frozen_eV": 10.11, "binding_of_that_frozen_cluster_to_the_slab_eV": 1.9, "distance_to_its_periodic_image_ang": 8.9, "atoms_from_its_middle_ang": ["Pd 1.39 -0.24 0.36", "Pd -0.25 0.32 -1.48", "Pd 0.22 2.10 0.35", "Pd -1.05 -0.09 1.09", "Pd -0.30 -2.08 -0.33"], "nearest_slab_atoms_ang": ["O 0.43 -3.74 -1.65", "H 1.77 1.97 -1.35", "O -1.80 1.10 -3.08", "H -2.56 -0.55 -1.04", "O 0.66 1.27 -3.97", "H 0.07 -4.64 -1.60", "Si 0.61 -3.06 -3.13", "Si -0.81 1.93 -4.08", "O -3.33 -0.56 -1.65", "O 2.29 2.38 -2.08", "O -0.71 -2.21 -3.53", "Si -3.11 0.12 -3.10"]}}, "lone_adatom": {"binding_against_the_free_atom_eV": {"r²SCAN+rVV10": 1.46, "PBEsol": 1.6, "rev-vdW-DF2": 1.15}, "in_r²SCAN+rVV10": {"each_atom's_nearest_in_the_slab_ang": ["O 2.11, O 2.13"], "heights_over_the_clean_slab's_highest_atom_but_H_ang": [0.15], "largest_move_of_a_slab_atom_but_H_ang": 0.53, "bader_charge_e": -0.03, "atoms'_Hirshfeld_moments_muB": [0.0], "moment_of_the_cell_muB": 0.0, "highest_filled_and_lowest_empty_level_on_the_mesh_from_the_vacuum_eV": [-4.41, -1.74]}}, "free_atom's_unpaired_electrons": {"r²SCAN+rVV10": 0.0, "PBEsol": 0.0, "rev-vdW-DF2": 0.0, "HSE06+D3(BJ)": 0.0}, "bulk_metal_cohesive_energy_eV": {"r²SCAN+rVV10": 4.44, "PBEsol": 4.44, "rev-vdW-DF2": 4.02}, "clean_slab_in_r²SCAN+rVV10": {"band_edges_from_the_vacuum_on_a_2x2_mesh_through_Gamma_eV": [-8.31, -1.59]}, "other_runs": "Those of the lone adatom, the clean slab and the other references are in this pair's record of two atoms, and each smaller cluster's in its own.", "notes_on_the_results": {"doubts": ["Under the heaped cluster of 4, a slab atom over 4.5 Å away moved by 0.4 Å, so its energy may include a change of the surface itself.", "Under the flat cluster, a slab atom over 4.5 Å away moved by 1.6 Å, so its energy may include a change of the surface itself.", "Under the heaped cluster, a slab atom over 4.5 Å away moved by 1.0 Å, so its energy may include a change of the surface itself.", "With 3 Pd a reacted structure lies lower in r²SCAN+rVV10, so the intact ones that the energies use are only metastable.", "The program questioned the state or energy of the heaped cluster in r²SCAN+rVV10 (unconfirmed_state)."]}, "run_times": ["relaxations with a learned potential, and not DFT, 5 runs (117 atoms): 1 to 44 s each on one shared H100.", "search for a cluster's structures on the learned potential PET-MAD-S v1.6.0 (117 atoms): 1,279 s on 8 vCPUs (Intel Xeon).", "search for a cluster's structures on the learned potential PET-OMat-S v1.0.0 (117 atoms): 1,763 s on 8 vCPUs (AMD EPYC).", "r²SCAN+rVV10 points of a first look at a cluster, in the DFT code, 7 runs (117 atoms): 114 to 210 s each on 8 vCPUs (AMD EPYC, Intel Xeon).", "r²SCAN+rVV10 points of a first look at a cluster (first steps chosen on PET-MAD-S v1.6.0, corrected to them), in the DFT code, 4 runs (117 atoms): 223 to 377 s each on 8 vCPUs (Intel Xeon).", "r²SCAN+rVV10 points of a first look at a cluster (first steps chosen on PET-OMat-S v1.0.0, corrected to them), in the DFT code, 10 runs (117 atoms): 111 to 592 s each on 8 vCPUs (AMD EPYC, Intel Xeon).", "r²SCAN+rVV10 points that relax a cluster (first steps chosen on PET-OMat-S v1.0.0, corrected to them), in the DFT code, 3 runs (117 atoms): 479 to 741 s each on 8 vCPUs (AMD EPYC, Intel Xeon).", "r²SCAN+rVV10 points that relax a cluster, in the DFT code, 3 runs (117 atoms): 195 to 677 s each on 8 vCPUs (AMD EPYC, Intel Xeon).", "r²SCAN+rVV10 points that relax a cluster (first steps chosen on PET-MAD-S v1.6.0, corrected to them), in the DFT code (117 atoms): 68 s on 8 vCPUs (AMD EPYC).", "r²SCAN+rVV10 points that relax a cluster, with the search for lower states (first steps chosen on PET-OMat-S v1.0.0, corrected to them), in the DFT code (117 atoms): 1,058 s on 16 vCPUs (Intel Xeon Platinum 8488C).", "r²SCAN+rVV10 points that relax a cluster, with the search for lower states, in the DFT code, 2 runs (117 atoms): 710 to 856 s each on 16 vCPUs (AMD EPYC 9755, Intel Xeon).", "PBEsol points that relax a cluster, with the search for lower states (first steps chosen on PET-OMat-S v1.0.0, corrected to them), in the DFT code (117 atoms): 866 s on 16 vCPUs (AMD EPYC).", "rev-vdW-DF2 points that relax a cluster, with the search for lower states (first steps chosen on PET-OMat-S v1.0.0, corrected to them), in the DFT code (117 atoms): 1,118 s on 16 vCPUs (AMD EPYC 9755).", "r²SCAN+rVV10 single points of a cluster lifted off its slab, with the search for lower states, in the DFT code, 2 runs (5 atoms): 83 to 189 s each on 8 vCPUs (AMD EPYC, AMD EPYC 9755).", "PBEsol points that relax a cluster, with the search for lower states, in the DFT code (117 atoms): 286 s on 16 vCPUs (AMD EPYC).", "rev-vdW-DF2 points that relax a cluster, with the search for lower states, in the DFT code (117 atoms): 440 s on 16 vCPUs (Intel Xeon 6975P-C)."]}